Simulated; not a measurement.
{"series": "Adsorption of Zr(NEtMe)4 on α-Al₂O₃(0001)", "what_changes": "how the surface is ended", "about": "These values are gathered from the members' own records, and the series may have further members that aren't given here. A pair of members is compared in the methods that have both. The methods disagree on it if two put it in opposite orders, each by more than any stated margin, and it's otherwise too close to tell if one is within that margin. Signs are counted likewise. A percentage is null where the mean size is within the margin. Agreement between methods doesn't show that they're right.", "quantities": [{"quantity": "adsorption energy, in eV", "methods_and_checks": ["Plane-wave PAW DFT, with one adsorbate in a periodic slab's cell. A learned potential proposed the poses, r²SCAN+rVV10 relaxed the best, and the other functionals took its lowest structure, which they relaxed again on metals and left as it was elsewhere, so another form may be lower in them. Each value is for the lowest structure found in which the adsorbate stays whole, counted from the clean slab and the free adsorbate, and is negative for binding. A member that reacted in every start, or in effect in its lowest structure, is missing. Reactions weren't searched for and no barrier was calculated, so a member with no remark on a lower product may be only metastable too. Members can also differ in their cell, as each one's coverage shows, and unlike surfaces in their slab's thickness and in how fully they're ended."], "members": [{"member": "bare α-Al₂O₃(0001)", "note": "0.7 per nm²; N bonded to the surface's Al at 1.89 Å; its class is unchecked against measurements", "r²SCAN+rVV10": -6.32, "rev-vdW-DF2": -5.68, "RPBE-D3": -5.71, "HSE06-D3": -6.66, "ωB97M-V": -6.61}, {"member": "fluorinated α-Al₂O₃(0001), with 15.3 bridging F per nm²", "note": "0.7 per nm²; no bond to the surface; its class is unchecked against measurements. ", "r²SCAN+rVV10": -0.71, "rev-vdW-DF2": -0.61, "RPBE-D3": -0.75, "HSE06-D3": -0.9, "ωB97M-V": -0.78}, {"member": "hydroxylated α-Al₂O₃(0001), with 15.3 bridging OH per nm²", "note": "0.7 per nm²; Zr bonded to the surface's O at 2.70 Å, hydrogen-bonded; its class is unchecked against measurements", "r²SCAN+rVV10": -1.34, "rev-vdW-DF2": -1.07, "RPBE-D3": -1.32, "HSE06-D3": -1.45, "ωB97M-V": -1.41}], "agreement": {"margin": 0.05, "all methods": {"on_each_member's_sign": {"agree": 3, "disagree": 0}, "on_each_pair's_order": {"agree": 3, "disagree": 0}}, "rev-vdW-DF2 against r²SCAN+rVV10": {"on_each_member's_sign": {"agree": 3, "disagree": 0}, "on_each_pair's_order": {"agree": 3, "disagree": 0}, "mean_difference": 0.337, "mean_absolute_difference_as_percent_of_the_mean_size": 12.1, "mean_absolute_difference_in_changes_between_members_as_percent_of_their_mean_size": 9.6}, "RPBE-D3 against r²SCAN+rVV10": {"on_each_member's_sign": {"agree": 3, "disagree": 0}, "on_each_pair's_order": {"agree": 3, "disagree": 0}, "mean_difference": 0.197, "mean_absolute_difference_as_percent_of_the_mean_size": 8.0, "mean_absolute_difference_in_changes_between_members_as_percent_of_their_mean_size": 11.6}, "HSE06-D3 against r²SCAN+rVV10": {"on_each_member's_sign": {"agree": 3, "disagree": 0}, "on_each_pair's_order": {"agree": 3, "disagree": 0}, "mean_difference": -0.213, "mean_absolute_difference_as_percent_of_the_mean_size": 7.6, "mean_absolute_difference_in_changes_between_members_as_percent_of_their_mean_size": 4.1}, "ωB97M-V against r²SCAN+rVV10": {"on_each_member's_sign": {"agree": 3, "disagree": 0}, "on_each_pair's_order": {"agree": 3, "disagree": 0}, "mean_difference": -0.143, "mean_absolute_difference_as_percent_of_the_mean_size": 5.1, "mean_absolute_difference_in_changes_between_members_as_percent_of_their_mean_size": 3.9}}}]}